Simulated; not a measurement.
{"series": "The wires of CuAl2 (θ phase) along [100]", "what_changes": "the diameter, and with it the cross-section's shape and any surplus element", "about": "These values are gathered from the members' own records, and the series may have further members that aren't given here. A pair of members is compared in the methods that have both. The methods disagree on it if two put it in opposite orders, each by more than any stated margin, and it's otherwise too close to tell if one is within that margin. Signs are counted likewise. A percentage is null where the mean size is within the margin. Agreement between methods doesn't show that they're right.", "quantities": [{"quantity": "the ballistic conductance per area along [100], in 1/(fΩ m²)", "methods_and_checks": ["Plane-wave DFT in VASP, for perfect, free-standing cuts through the crystal, relaxed in r²SCAN in their shortest repeat, and scaled to each other method's lattice. Sizes are nominal. The ballistic conductance counts the open channels at 300 K, and isn't a resistivity. It hasn't been checked against measurements."], "members": [{"member": "0.43 nm, of Al4Cu2", "note": "An atom moved by 0.7 Å from the ideal cut, so this has partly rebuilt itself, and may no longer have the named faces or the crystal's packing.", "r²SCAN": 1.08, "PBEsol": 1.09, "RPBE": 1.04}, {"member": "0.60 nm, of Al8Cu4", "note": "An atom moved by 0.9 Å from the ideal cut, so this has partly rebuilt itself, and may no longer have the named faces or the crystal's packing.", "r²SCAN": 0.982, "PBEsol": 0.97, "RPBE": 0.948}, {"member": "0.80 nm, of Al14Cu7", "r²SCAN": 0.763, "PBEsol": 0.766, "RPBE": 0.695}, {"member": "1.00 nm, of Al22Cu11", "note": "An atom moved by 0.9 Å from the ideal cut, so this has partly rebuilt itself, and may no longer have the named faces or the crystal's packing.", "r²SCAN": 0.406, "PBEsol": 0.412, "RPBE": 0.42}, {"member": "1.35 nm, of Al40Cu20", "note": "An atom moved by 0.9 Å from the ideal cut, so this has partly rebuilt itself, and may no longer have the named faces or the crystal's packing.", "r²SCAN": 0.389, "PBEsol": 0.4, "RPBE": 0.382}, {"member": "1.48 nm, of Al48Cu24", "note": "An atom moved by 0.7 Å from the ideal cut, so this has partly rebuilt itself, and may no longer have the named faces or the crystal's packing.", "r²SCAN": 0.508, "PBEsol": 0.533, "RPBE": 0.516}, {"member": "1.96 nm, of Al84Cu42", "note": "An atom moved by 0.7 Å from the ideal cut, so this has partly rebuilt itself, and may no longer have the named faces or the crystal's packing. ", "r²SCAN": 0.411, "PBEsol": 0.417, "RPBE": 0.4}], "agreement": {"margin": 0.03, "all methods": {"on_each_member's_sign": {"agree": 7, "disagree": 0}, "on_each_pair's_order": {"agree": 18, "disagree": 0, "too_close_to_tell": 3}}, "PBEsol against r²SCAN": {"on_each_member's_sign": {"agree": 7, "disagree": 0}, "on_each_pair's_order": {"agree": 18, "disagree": 0, "too_close_to_tell": 3}, "mean_difference": 0.007, "mean_absolute_difference_as_percent_of_the_mean_size": 1.6, "mean_absolute_difference_in_changes_between_members_as_percent_of_their_mean_size": 3.7}, "RPBE against r²SCAN": {"on_each_member's_sign": {"agree": 7, "disagree": 0}, "on_each_pair's_order": {"agree": 18, "disagree": 0, "too_close_to_tell": 3}, "mean_difference": -0.0197, "mean_absolute_difference_as_percent_of_the_mean_size": 4.0, "mean_absolute_difference_in_changes_between_members_as_percent_of_their_mean_size": 10.3}}}, {"quantity": "the excess energy over the bulk and any surplus element, for the nominal surface, in J/m²", "methods_and_checks": ["Plane-wave DFT in VASP, for perfect, free-standing cuts through the crystal, relaxed in r²SCAN in their shortest repeat, and scaled to each other method's lattice. Sizes are nominal. The ballistic conductance counts the open channels at 300 K, and isn't a resistivity. It hasn't been checked against measurements."], "members": [{"member": "0.43 nm, of Al4Cu2", "note": "An atom moved by 0.7 Å from the ideal cut, so this has partly rebuilt itself, and may no longer have the named faces or the crystal's packing.", "r²SCAN": 1.59, "PBEsol": 1.65, "RPBE": 1.25}, {"member": "0.60 nm, of Al8Cu4", "note": "An atom moved by 0.9 Å from the ideal cut, so this has partly rebuilt itself, and may no longer have the named faces or the crystal's packing.", "r²SCAN": 1.54, "PBEsol": 1.61, "RPBE": 1.2}, {"member": "0.80 nm, of Al14Cu7", "r²SCAN": 1.43, "PBEsol": 1.51, "RPBE": 1.12}, {"member": "1.00 nm, of Al22Cu11", "note": "An atom moved by 0.9 Å from the ideal cut, so this has partly rebuilt itself, and may no longer have the named faces or the crystal's packing.", "r²SCAN": 1.44, "PBEsol": 1.53, "RPBE": 1.14}, {"member": "1.35 nm, of Al40Cu20", "note": "An atom moved by 0.9 Å from the ideal cut, so this has partly rebuilt itself, and may no longer have the named faces or the crystal's packing.", "r²SCAN": 1.49, "PBEsol": 1.57, "RPBE": 1.18}, {"member": "1.48 nm, of Al48Cu24", "note": "An atom moved by 0.7 Å from the ideal cut, so this has partly rebuilt itself, and may no longer have the named faces or the crystal's packing.", "r²SCAN": 1.47, "PBEsol": 1.55, "RPBE": 1.17}, {"member": "1.96 nm, of Al84Cu42", "note": "An atom moved by 0.7 Å from the ideal cut, so this has partly rebuilt itself, and may no longer have the named faces or the crystal's packing. ", "r²SCAN": 1.41, "PBEsol": 1.49, "RPBE": 1.12}], "agreement": {"margin": 0.03, "all methods": {"on_each_member's_sign": {"agree": 7, "disagree": 0}, "on_each_pair's_order": {"agree": 14, "disagree": 0, "too_close_to_tell": 7}}, "PBEsol against r²SCAN": {"on_each_member's_sign": {"agree": 7, "disagree": 0}, "on_each_pair's_order": {"agree": 16, "disagree": 0, "too_close_to_tell": 5}, "mean_difference": 0.0771, "mean_absolute_difference_as_percent_of_the_mean_size": 5.2, "mean_absolute_difference_in_changes_between_members_as_percent_of_their_mean_size": 13.6}, "RPBE against r²SCAN": {"on_each_member's_sign": {"agree": 7, "disagree": 0}, "on_each_pair's_order": {"agree": 14, "disagree": 0, "too_close_to_tell": 7}, "mean_difference": -0.313, "mean_absolute_difference_as_percent_of_the_mean_size": 21.1, "mean_absolute_difference_in_changes_between_members_as_percent_of_their_mean_size": 29.6}}}]}